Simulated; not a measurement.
{"formula": "La5Ge3N9", "space_group": "Aea2", "property": "orbital make-up of the electronic states", "method": {"name": "r²SCAN, with Löwdin's projections of the states", "program": "our DFT code", "known_error": "In our tests on 61 crystals, our DFT code and VASP agreed within 0.05 eV on a centre and 1 point on a share nine times in ten, but another choice of orbitals often changes a share by 10 to 60% of itself, and typically moves a centre by 0.1 eV, or by 0.3 for an early metal's d and 0.7 for a metal's p."}, "notes": ["Our DFT code projects the states on free atoms' orbitals, made orthogonal by Löwdin's method, and our own script averages over energy, so counts and shares are approximate.", "A shell's centre is the mean energy of the middle 80% of its filled states, over all its element's atoms, and its marks are the means around their 10% and 90% points. Its count includes its share of the bonds, so a formally empty shell has one too.", "What a shell has below the lowest energy that is counted, as in the 2s bands of N, O and F, is left out, so its count can be short.", "Energies are from the valence-band top, and states are counted down to −12 eV, or −17 for Ge 4s. A shell may have gaps between its marks, so its centre is a mean and needn't be a level. Weight in a distant band can pull a mark far out, and the centre too.", "The shares of the highest filled and the lowest empty state are means over any states that are degenerate with them. Those within 0.3 eV can differ, since a flatter band nearby can outweigh that state.", "The rest of the states lies in shells that aren't named, such as most elements' outer s, or in no orbital, as between the atoms. Most metals' empty p shells aren't projected on, so their neighbours' counts and shares take in part of that weight.", "The d shell of La is wide enough to take in part of the neighbours' states, so its weight in the filled states can be too high.", "The f shell of La is empty in the free atom, so its count is mixed in from other states, and its weight in the filled states depends much on the projection.", "r²SCAN puts the empty f levels of La too low, so their share of the lowest empty states can be too high.", "The remaining notes are on the crystal's structure and ground state.", "The gap in r²SCAN is typically 20 to 30% too narrow, by our tests."], "structure": {"cell": {"a": 16.454, "b": 11.774, "c": 10.812}, "sites": [["La", "4a", 0, 0, 0], ["La", "4a", 0, 0, 0.4128], ["La", "8b", 0.1111, 0.0003, 0.7046], ["La", "8b", 0.1258, 0.2384, 0.9346], ["La", "8b", 0.1298, 0.2431, 0.5056], ["La", "8b", 0.1613, 0.0138, 0.2094], ["Ge", "8b", 0.0156, 0.2597, 0.2093], ["Ge", "8b", 0.2268, 0.2711, 0.2153], ["Ge", "8b", 0.2483, 0.4651, 0.9622], ["N", "8b", 0.001, 0.1394, 0.5749], ["N", "8b", 0.0034, 0.3515, 0.349], ["N", "8b", 0.0511, 0.368, 0.7036], ["N", "8b", 0.1235, 0.2137, 0.1892], ["N", "8b", 0.1495, 0.0371, 0.4376], ["N", "8b", 0.15, 0.0318, 0.9639], ["N", "8b", 0.1998, 0.157, 0.693], ["N", "8b", 0.2344, 0.3965, 0.1146], ["N", "8b", 0.2451, 0.331, 0.3689]], "relaxed_in": "r²SCAN", "starting_structure": "a guess, made by putting other elements into another crystal's structure, and relaxing or resizing it with learned potentials"}, "values": {"filled_shells": {"La 5d": {"electrons_per_atom": 1.3, "centre_eV": -2.19, "lower_mark_eV": -4.4, "upper_mark_eV": -0.8}, "La 4f": {"electrons_per_atom": 0.2, "centre_eV": -1.32, "lower_mark_eV": -3.6, "upper_mark_eV": -0.4}, "Ge 4s": {"electrons_per_atom": 0.8, "centre_eV": -9.66, "lower_mark_eV": -15.3, "upper_mark_eV": -4.5}, "Ge 4p": {"electrons_per_atom": 1.2, "centre_eV": -3.85, "lower_mark_eV": -6.3, "upper_mark_eV": -2.1}, "N 2p": {"electrons_per_atom": 4.1, "centre_eV": -1.96, "lower_mark_eV": -4.9, "upper_mark_eV": -0.5}}, "shares_within_0.3_eV_of_the_valence_band_top_percent": {"N 2p": 86, "La 5d": 5, "La 4f": 4, "Ge 4p": 1, "the rest": 4}, "shares_within_0.3_eV_of_the_conduction_band_bottom_percent": {"La 5d": 64, "La 4f": 14, "N 2p": 9, "Ge 4p": 4, "Ge 4s": 2, "the rest": 6}, "shares_of_the_highest_filled_state_percent": {"N 2p": 88, "La 4f": 4, "La 5d": 3, "the rest": 5}, "shares_of_the_lowest_empty_state_percent": {"La 5d": 67, "La 4f": 12, "N 2p": 7, "Ge 4p": 4, "Ge 4s": 3, "the rest": 6}}, "ground_state": {"method": "r²SCAN", "program": "our DFT code", "energy_above_hull_meV_per_atom": 0, "magnetic_order": "none"}, "run_times": {"this_property": ["Our DFT code, r²SCAN single point with density of states (68 atoms, 48 k-points, 196-point k-mesh for the density of states): 21 min on 16 vCPUs (Intel Xeon)."]}}